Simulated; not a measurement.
{"series": "Ordered monolayers: R–PO(OH)₂ → RPO₃H* + H*; bare monoclinic HfO₂(001); 2.53 molecules per nm²", "what_changes": "the tail", "about": "These values are gathered from the members' own records, and the series may have further members that aren't given here. A pair of members is compared in the methods that have both. The methods disagree on it if two put it in opposite orders, each by more than any stated margin, and it's otherwise too close to tell if one is within that margin. Signs are counted likewise. A percentage is null where the mean size is within the margin. Agreement between methods doesn't show that they're right.", "quantities": [{"quantity": "the energy of the equation, per molecule, in eV", "methods_and_checks": ["Plane-wave PAW DFT in VASP 6.6.1, at 0 K with no vibrations. rev-vdW-DF2 relaxed the structures, and r²SCAN+rVV10, optB88-vdW and BEEF-vdW are single points on those. These calculations missed our marks against measured monolayers, as their changes of work function are off by 69 to 87%, mostly too negative, and their energies are unchecked. A second, harder search of 55 random layers found a packing over 0.1 eV lower for 3 of them, by up to 0.3 eV (16%). It moved their changes of work function, which depend strongly on the packing, by about 0.14 eV (12%) on average, and by up to 1.6 eV."], "members": [{"member": "R = ethyl", "note": "Protons moved as it relaxed. In each cell the molecules have given 4 to the face, where by the equation they give 2. The values are of the relaxed structure. One of the face's O has moved by 2.7 Å under the layer, and the values include that change of the face.", "rev-vdW-DF2": -3.81, "r²SCAN+rVV10": -4.3, "optB88-vdW": -4.01, "BEEF-vdW": -2.94}, {"member": "R = butyl", "note": "Protons moved as it relaxed. In each cell the molecules have given 4 to the face, where by the equation they give 2. The values are of the relaxed structure. One of the face's O has moved by 2.8 Å under the layer, and the values include that change of the face.", "rev-vdW-DF2": -3.91, "r²SCAN+rVV10": -4.4, "optB88-vdW": -4.16, "BEEF-vdW": -3.04}, {"member": "R = 1H,1H,2H,2H-perfluorohexyl", "note": "Protons moved as it relaxed. In each cell the molecules have given 4 to the face, where by the equation they give 2. The values are of the relaxed structure. One of the face's O has moved by 2.7 Å under the layer, and the values include that change of the face.", "rev-vdW-DF2": -4.13, "r²SCAN+rVV10": -4.69, "optB88-vdW": -4.52, "BEEF-vdW": -3.34}, {"member": "R = pentafluorophenyl", "note": "Protons moved as it relaxed. In each cell the molecules have given 4 to the face, where by the equation they give 2. The values are of the relaxed structure. One of the face's O has moved by 2.7 Å under the layer, and the values include that change of the face.", "rev-vdW-DF2": -4.05, "r²SCAN+rVV10": -4.58, "optB88-vdW": -4.35, "BEEF-vdW": -3.24}, {"member": "R = phenyl", "note": "Protons moved as it relaxed. In each cell the molecules have given 4 to the face, where by the equation they give 2. The values are of the relaxed structure. One of the face's O has moved by 2.7 Å under the layer, and the values include that change of the face.", "rev-vdW-DF2": -3.93, "r²SCAN+rVV10": -4.44, "optB88-vdW": -4.18, "BEEF-vdW": -3.07}, {"member": "R = benzyl", "note": "Protons moved as it relaxed. In each cell the molecules have given 4 to the face, where by the equation they give 2. The values are of the relaxed structure. One of the face's O has moved by 2.7 Å under the layer, and the values include that change of the face.", "rev-vdW-DF2": -4.07, "r²SCAN+rVV10": -4.57, "optB88-vdW": -4.38, "BEEF-vdW": -3.19}, {"member": "R = octyl", "note": "Protons moved as it relaxed. In each cell the molecules have given 4 to the face, where by the equation they give 2. The values are of the relaxed structure. One of the face's O has moved by 2.8 Å under the layer, and the values include that change of the face.", "rev-vdW-DF2": -4.16, "r²SCAN+rVV10": -4.65, "optB88-vdW": -4.54, "BEEF-vdW": -3.27}, {"member": "R = 1H,1H,2H,2H-perfluorodecyl", "note": "Protons moved as it relaxed. In each cell the molecules have given 4 to the face, where by the equation they give 2. The values are of the relaxed structure. One of the face's O has moved by 2.7 Å under the layer, and the values include that change of the face.", "rev-vdW-DF2": -4.38, "r²SCAN+rVV10": -5.0, "optB88-vdW": -4.97, "BEEF-vdW": -3.71}, {"member": "R = 11-aminoundecyl", "note": "Protons moved as it relaxed. In each cell the molecules have given 4 to the face, where by the equation they give 2. The values are of the relaxed structure. One of the face's O has moved by 2.8 Å under the layer, and the values include that change of the face.", "rev-vdW-DF2": -4.49, "r²SCAN+rVV10": -4.98, "optB88-vdW": -4.99, "BEEF-vdW": -3.54}, {"member": "R = 11-hydroxyundecyl", "note": "Protons moved as it relaxed. In each cell the molecules have given 4 to the face, where by the equation they give 2. The values are of the relaxed structure. One of the face's O has moved by 2.8 Å under the layer, and the values include that change of the face.", "rev-vdW-DF2": -4.48, "r²SCAN+rVV10": -4.99, "optB88-vdW": -5.0, "BEEF-vdW": -3.47}, {"member": "R = undec-10-enyl", "note": "Protons moved as it relaxed. In each cell the molecules have given 4 to the face, where by the equation they give 2. The values are of the relaxed structure. One of the face's O has moved by 2.8 Å under the layer, and the values include that change of the face.", "rev-vdW-DF2": -4.35, "r²SCAN+rVV10": -4.84, "optB88-vdW": -4.81, "BEEF-vdW": -3.44}, {"member": "R = undecyl", "note": "Protons moved as it relaxed. In each cell the molecules have given 4 to the face, where by the equation they give 2. The values are of the relaxed structure. One of the face's O has moved by 2.8 Å under the layer, and the values include that change of the face.", "rev-vdW-DF2": -4.43, "r²SCAN+rVV10": -4.91, "optB88-vdW": -4.91, "BEEF-vdW": -3.5}, {"member": "R = biphenyl-4-yl", "note": "Protons moved as it relaxed. In each cell the molecules have given 4 to the face, where by the equation they give 2. The values are of the relaxed structure. One of the face's O has moved by 2.9 Å under the layer, and the values include that change of the face.", "rev-vdW-DF2": -4.15, "r²SCAN+rVV10": -4.62, "optB88-vdW": -4.56, "BEEF-vdW": -3.26}, {"member": "R = dodecyl", "note": "Protons moved as it relaxed. In each cell the molecules have given 4 to the face, where by the equation they give 2. The values are of the relaxed structure. One of the face's O has moved by 2.8 Å under the layer, and the values include that change of the face.", "rev-vdW-DF2": -4.48, "r²SCAN+rVV10": -4.96, "optB88-vdW": -4.99, "BEEF-vdW": -3.55}, {"member": "R = octadecyl", "note": "Protons moved as it relaxed. In each cell the molecules have given 4 to the face, where by the equation they give 2. The values are of the relaxed structure. One of the face's O has moved by 2.8 Å under the layer, and the values include that change of the face.", "rev-vdW-DF2": -4.97, "r²SCAN+rVV10": -5.41, "optB88-vdW": -5.71, "BEEF-vdW": -3.87}], "agreement": {"margin": 0.1, "all methods": {"on_each_member's_sign": {"agree": 15, "disagree": 0}, "on_each_pair's_order": {"agree": 78, "disagree": 1, "too_close_to_tell": 26}}, "r²SCAN+rVV10 against rev-vdW-DF2": {"on_each_member's_sign": {"agree": 15, "disagree": 0}, "on_each_pair's_order": {"agree": 81, "disagree": 0, "too_close_to_tell": 24}, "mean_difference": -0.503, "mean_absolute_difference_as_percent_of_the_mean_size": 11.8, "mean_absolute_difference_in_changes_between_members_as_percent_of_their_mean_size": 12.6}, "optB88-vdW against rev-vdW-DF2": {"on_each_member's_sign": {"agree": 15, "disagree": 0}, "on_each_pair's_order": {"agree": 82, "disagree": 0, "too_close_to_tell": 23}, "mean_difference": -0.419, "mean_absolute_difference_as_percent_of_the_mean_size": 9.9, "mean_absolute_difference_in_changes_between_members_as_percent_of_their_mean_size": 49.6}, "BEEF-vdW against rev-vdW-DF2": {"on_each_member's_sign": {"agree": 15, "disagree": 0}, "on_each_pair's_order": {"agree": 78, "disagree": 1, "too_close_to_tell": 26}, "mean_difference": 0.891, "mean_absolute_difference_as_percent_of_the_mean_size": 20.9, "mean_absolute_difference_in_changes_between_members_as_percent_of_their_mean_size": 31.3}}}, {"quantity": "the change of work function, in eV", "methods_and_checks": ["Plane-wave PAW DFT in VASP 6.6.1, at 0 K with no vibrations. rev-vdW-DF2 relaxed the structures, and r²SCAN+rVV10, optB88-vdW and BEEF-vdW are single points on those. These calculations missed our marks against measured monolayers, as their changes of work function are off by 69 to 87%, mostly too negative, and their energies are unchecked. A second, harder search of 55 random layers found a packing over 0.1 eV lower for 3 of them, by up to 0.3 eV (16%). It moved their changes of work function, which depend strongly on the packing, by about 0.14 eV (12%) on average, and by up to 1.6 eV."], "members": [{"member": "R = ethyl", "note": "Protons moved as it relaxed. In each cell the molecules have given 4 to the face, where by the equation they give 2. The values are of the relaxed structure. One of the face's O has moved by 2.7 Å under the layer, and the values include that change of the face.", "rev-vdW-DF2": -2.53, "r²SCAN+rVV10": -2.54, "optB88-vdW": -2.53, "BEEF-vdW": -2.45}, {"member": "R = butyl", "note": "Protons moved as it relaxed. In each cell the molecules have given 4 to the face, where by the equation they give 2. The values are of the relaxed structure. One of the face's O has moved by 2.8 Å under the layer, and the values include that change of the face.", "rev-vdW-DF2": -2.5, "r²SCAN+rVV10": -2.52, "optB88-vdW": -2.51, "BEEF-vdW": -2.43}, {"member": "R = 1H,1H,2H,2H-perfluorohexyl", "note": "Protons moved as it relaxed. In each cell the molecules have given 4 to the face, where by the equation they give 2. The values are of the relaxed structure. One of the face's O has moved by 2.7 Å under the layer, and the values include that change of the face.", "rev-vdW-DF2": -1.43, "r²SCAN+rVV10": -1.43, "optB88-vdW": -1.43, "BEEF-vdW": -1.35}, {"member": "R = pentafluorophenyl", "note": "Protons moved as it relaxed. In each cell the molecules have given 4 to the face, where by the equation they give 2. The values are of the relaxed structure. One of the face's O has moved by 2.7 Å under the layer, and the values include that change of the face.", "rev-vdW-DF2": -1.36, "r²SCAN+rVV10": -1.39, "optB88-vdW": -1.35, "BEEF-vdW": -1.26}, {"member": "R = phenyl", "note": "Protons moved as it relaxed. In each cell the molecules have given 4 to the face, where by the equation they give 2. The values are of the relaxed structure. One of the face's O has moved by 2.7 Å under the layer, and the values include that change of the face.", "rev-vdW-DF2": -2.65, "r²SCAN+rVV10": -2.67, "optB88-vdW": -2.66, "BEEF-vdW": -2.57}, {"member": "R = benzyl", "note": "Protons moved as it relaxed. In each cell the molecules have given 4 to the face, where by the equation they give 2. The values are of the relaxed structure. One of the face's O has moved by 2.7 Å under the layer, and the values include that change of the face.", "rev-vdW-DF2": -2.16, "r²SCAN+rVV10": -2.17, "optB88-vdW": -2.17, "BEEF-vdW": -2.1}, {"member": "R = octyl", "note": "Protons moved as it relaxed. In each cell the molecules have given 4 to the face, where by the equation they give 2. The values are of the relaxed structure. One of the face's O has moved by 2.8 Å under the layer, and the values include that change of the face.", "rev-vdW-DF2": -2.41, "r²SCAN+rVV10": -2.43, "optB88-vdW": -2.41, "BEEF-vdW": -2.33}, {"member": "R = 1H,1H,2H,2H-perfluorodecyl", "note": "Protons moved as it relaxed. In each cell the molecules have given 4 to the face, where by the equation they give 2. The values are of the relaxed structure. One of the face's O has moved by 2.7 Å under the layer, and the values include that change of the face.", "rev-vdW-DF2": -0.96, "r²SCAN+rVV10": -0.96, "optB88-vdW": -0.96, "BEEF-vdW": -0.88}, {"member": "R = 11-aminoundecyl", "note": "Protons moved as it relaxed. In each cell the molecules have given 4 to the face, where by the equation they give 2. The values are of the relaxed structure. One of the face's O has moved by 2.8 Å under the layer, and the values include that change of the face.", "rev-vdW-DF2": -2.21, "r²SCAN+rVV10": -2.22, "optB88-vdW": -2.21, "BEEF-vdW": -2.13}, {"member": "R = 11-hydroxyundecyl", "note": "Protons moved as it relaxed. In each cell the molecules have given 4 to the face, where by the equation they give 2. The values are of the relaxed structure. One of the face's O has moved by 2.8 Å under the layer, and the values include that change of the face.", "rev-vdW-DF2": -1.79, "r²SCAN+rVV10": -1.82, "optB88-vdW": -1.79, "BEEF-vdW": -1.72}, {"member": "R = undec-10-enyl", "note": "Protons moved as it relaxed. In each cell the molecules have given 4 to the face, where by the equation they give 2. The values are of the relaxed structure. One of the face's O has moved by 2.8 Å under the layer, and the values include that change of the face.", "rev-vdW-DF2": -2.21, "r²SCAN+rVV10": -2.22, "optB88-vdW": -2.21, "BEEF-vdW": -2.14}, {"member": "R = undecyl", "note": "Protons moved as it relaxed. In each cell the molecules have given 4 to the face, where by the equation they give 2. The values are of the relaxed structure. One of the face's O has moved by 2.8 Å under the layer, and the values include that change of the face.", "rev-vdW-DF2": -2.32, "r²SCAN+rVV10": -2.33, "optB88-vdW": -2.32, "BEEF-vdW": -2.25}, {"member": "R = biphenyl-4-yl", "note": "Protons moved as it relaxed. In each cell the molecules have given 4 to the face, where by the equation they give 2. The values are of the relaxed structure. One of the face's O has moved by 2.9 Å under the layer, and the values include that change of the face.", "rev-vdW-DF2": -1.28, "r²SCAN+rVV10": -1.27, "optB88-vdW": -1.29, "BEEF-vdW": -1.22}, {"member": "R = dodecyl", "note": "Protons moved as it relaxed. In each cell the molecules have given 4 to the face, where by the equation they give 2. The values are of the relaxed structure. One of the face's O has moved by 2.8 Å under the layer, and the values include that change of the face.", "rev-vdW-DF2": -2.35, "r²SCAN+rVV10": -2.36, "optB88-vdW": -2.35, "BEEF-vdW": -2.27}, {"member": "R = octadecyl", "note": "Protons moved as it relaxed. In each cell the molecules have given 4 to the face, where by the equation they give 2. The values are of the relaxed structure. One of the face's O has moved by 2.8 Å under the layer, and the values include that change of the face.", "rev-vdW-DF2": -1.51, "r²SCAN+rVV10": -1.51, "optB88-vdW": -1.51, "BEEF-vdW": -1.44}], "agreement": {"margin": 0.3, "all methods": {"on_each_member's_sign": {"agree": 15, "disagree": 0}, "on_each_pair's_order": {"agree": 70, "disagree": 0, "too_close_to_tell": 35}}, "r²SCAN+rVV10 against rev-vdW-DF2": {"on_each_member's_sign": {"agree": 15, "disagree": 0}, "on_each_pair's_order": {"agree": 70, "disagree": 0, "too_close_to_tell": 35}, "mean_difference": -0.0113, "mean_absolute_difference_as_percent_of_the_mean_size": 0.6, "mean_absolute_difference_in_changes_between_members_as_percent_of_their_mean_size": 2.1}, "optB88-vdW against rev-vdW-DF2": {"on_each_member's_sign": {"agree": 15, "disagree": 0}, "on_each_pair's_order": {"agree": 70, "disagree": 0, "too_close_to_tell": 35}, "mean_difference": -0.002, "mean_absolute_difference_as_percent_of_the_mean_size": 0.2, "mean_absolute_difference_in_changes_between_members_as_percent_of_their_mean_size": 0.9}, "BEEF-vdW against rev-vdW-DF2": {"on_each_member's_sign": {"agree": 15, "disagree": 0}, "on_each_pair's_order": {"agree": 70, "disagree": 0, "too_close_to_tell": 35}, "mean_difference": 0.0753, "mean_absolute_difference_as_percent_of_the_mean_size": 3.8, "mean_absolute_difference_in_changes_between_members_as_percent_of_their_mean_size": 1.7}}}]}